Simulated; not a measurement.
{"material": "P-62m NaO(10-10) on Pnma YF₃(010)", "family": "junctions of semiconductors and insulators", "design": {"substrate": "YF3", "film": "NaO", "fit": 1}, "method": "One abrupt interface between two stoichiometric slabs in vacuum, at 0 K, with the film strained to the substrate. Indices are on the axes of each space group's standard setting. Each crystal was relaxed beforehand in r²SCAN+rVV10 in VASP. The learned potential PET-MAD ranked its faces and endings, and with D3 chose the arrangement, and but for magnetic metals and some other magnets set the film's thinning and inner displacements and each slab's far face, which DFT holds as they are. r²SCAN+rVV10 in our DFT code (PAW, 480 eV, dipole correction) relaxed up to 6 Å on each side of the interface, and the same atoms of each slab alone, for up to three pairs of endings. The values are those of the pair with the highest work of separation less the cost of its two cuts, which is the potential's less what the bare slabs gain in DFT. Band edges are those of the unstrained bulk crystals in HSE06, plus any spin–orbit shift from r²SCAN in VASP, lined up by the atoms' potentials in each slab's middle, and followed to the interface along any field there.", "check_against_measurements": {"summary": "The valence offsets were compared with published measurements on 103 pairs, whatever face was measured, and the conduction offsets on 40, many of them derived from measured gaps. They were 0.91 and 0.93 eV off (root mean square). Half of the valence offsets were within 0.38 eV, but 19 missed by over 1 eV, and the worst by 3.9 eV. Sorted afterwards, those with a face that is said to be made neutral by a partly filled plane, or with a warning of a field, did no better than predicting no change, and those with a gap of over 6 eV were about 1.2 eV off. The work and the dipole are unchecked. About a fifth of the library was added after this comparison: most of its magnets, ordered alloys and semimetals, every crystal of over 24 atoms, and those with Pr, Nd or a noble gas.", "properties": {"valence offset": {"bar": "missed, with a mean error in a change of 0.92 eV, against a bar of 0.35 and 1.76 for predicting no change", "least_change_taken_as_resolved": "0.95 eV"}, "conduction offset": {"bar": "missed, with a mean error in a change of 0.70 eV, against a bar of 0.35 and 1.42 for predicting no change", "least_change_taken_as_resolved": "0.95 eV"}}}, "warnings": ["Nothing tests how far the two crystals would react in time, or whether this interface could be grown. Other faces, endings or oxygen contents can give very different values."], "caution": "Some of these results are doubtful; see the notes after them.", "substrate": {"formula": "YF3", "space_group": "Pnma", "lattice_lengths_A": [6.37, 6.835, 4.34], "face": "(010)", "cells_in_the_ending": 1, "outer_planes_before_relaxing": "F₂, Y₂F₂ at 1.3 Å, F₂ at 2.6 Å", "on_the_relaxed_bare_face": "each element's outermost atom lies at a depth of 0.0 Å for F and 1.3 Å for Y", "hse06_gap_eV": 10.31, "r2scan_rvv10_gap_without_spin_orbit_coupling_eV": 8.72, "spin_orbit_coupling_included": true, "bare_ionisation_energy_eV": 10.79, "bare_electron_affinity_eV": 0.48}, "film": {"formula": "NaO", "space_group": "P-62m", "lattice_lengths_A": [6.106, 6.106, 4.4], "face": "(10-10)", "cells_in_the_ending": 1, "outer_planes_before_relaxing": "NaO₂, Na at 0.3 Å, Na₂O₂ at 1.9 Å", "on_the_relaxed_bare_face": "each element's outermost atom lies at a depth of 0.0 Å for Na and 0.2 Å for O", "note": "The lattice lengths are the unstrained crystal's, and the bare levels the strained film's.", "hse06_gap_eV": 3.98, "r2scan_rvv10_gap_without_spin_orbit_coupling_eV": 2.45, "spin_orbit_coupling_included": false, "bare_ionisation_energy_eV": 4.43, "bare_electron_affinity_eV": 0.45}, "fit": "1 cell of NaO(10-10) on 1 of YF₃(010), with [0001] along [001], in 27.6 Å² and 96 atoms; the film is strained by +4.3% and −1.4% in the plane and −0.8% along its normal", "values": {"valence_offset_eV": 4.65, "conduction_offset_eV": -1.68, "work_of_separation_J_per_m2": 1.65, "shortest_distance_across_A": 2.19, "interface_dipole_eV": -1.71, "alignment": "straddling (type I), with the lower conduction edge in NaO and the higher valence edge in NaO"}, "standard_errors": {}, "definitions": {"valence_offset_eV": "The film's valence edge less the substrate's.", "conduction_offset_eV": "The film's conduction edge less the substrate's.", "work_of_separation_J_per_m2": "The energy to part the interface into two relaxed slabs, with the film still strained.", "shortest_distance_across_A": "The shortest distance between an atom of the substrate and one of the film.", "interface_dipole_eV": "How far joining raises the film's levels against the substrate's, from where a common vacuum level puts them."}, "search": ["the learned potential PET-MAD, with D3's dispersion, relaxed 32 placings, and has a work of separation of 1.81 J/m² for this one", "YF₃ ends, before relaxing and in one cell of its face, in F₂, Y₂F₂ at 1.3 Å, F₂ at 2.6 Å", "NaO ends, before relaxing and in one cell of its face, in NaO₂, Na at 0.3 Å, Na₂O₂ at 1.9 Å"], "other_endings": [], "bonding": "shortest distance across 2.19 Å (Na–F, the film's atom first); contacts within 1.17 times their covalent radii and 0.7 Å of both atoms' shortest: Na–F 25.3 per nm² at 2.19–2.52 Å, O–Y 7.2 per nm² at 2.26 Å", "structure": {"cell_A": [[4.34, 0.0, 0.0], [0.0, 6.37, 0.0], [0.0, 0.0, 53.76]], "symbols": "F F Y Y F F F F F F Y Y F F F F F F Y Y F F F F F F Y Y F F F F F F Y Y F F F F F F Y Y F F F F Na O O Na Na Na O O Na O O Na Na O O Na Na Na O O Na O O Na Na O O Na Na Na O O Na O O Na Na O O Na Na Na O O Na O O Na", "substrate_atoms": 48, "positions_from_the_learned_potential_A": [[2.77, 4.19, 6.79], [3.74, 1.01, 6.79], [4.0, 5.56, 8.06], [2.51, 2.38, 8.06], [0.45, 3.32, 8.02], [1.73, 0.13, 8.02], [3.79, 1.05, 9.38], [2.72, 4.24, 9.38], [0.52, 5.33, 10.21], [1.65, 2.14, 10.21], [0.27, 0.84, 11.5], [1.89, 4.02, 11.5], [3.97, 3.05, 11.51], [2.54, 6.23, 11.51], [1.66, 2.13, 12.79], [0.51, 5.31, 12.79], [2.68, 4.24, 13.65], [3.83, 1.06, 13.65], [4.07, 5.54, 14.93], [2.44, 2.35, 14.93], [0.37, 3.32, 14.93], [1.8, 0.13, 14.93], [3.83, 1.06, 16.21], [2.68, 4.24, 16.21], [0.51, 5.31, 17.07], [1.66, 2.13, 17.07], [0.27, 0.83, 18.35], [1.9, 4.02, 18.35], [3.97, 3.05, 18.35], [2.54, 6.24, 18.35], [1.66, 2.13, 19.63], [0.51, 5.31, 19.63], [2.68, 4.24, 20.49], [3.83, 1.06, 20.49], [4.05, 5.55, 21.75], [2.42, 2.32, 21.77], [0.37, 3.32, 21.83], [1.8, 0.13, 21.78], [3.8, 1.09, 23.06], [2.63, 4.22, 23.01], [0.4, 5.38, 23.91], [1.68, 2.05, 24.12], [0.09, 0.84, 25.4], [1.77, 4.06, 25.05], [4.01, 3.08, 25.24], [2.39, 6.23, 25.35], [2.24, 3.68, 27.07], [0.31, 5.26, 26.46], [2.27, 3.05, 46.97], [3.68, 4.7, 46.75], [0.85, 4.7, 46.76], [0.1, 0.39, 46.77], [0.1, 3.44, 45.07], [2.27, 5.61, 45.15], [3.03, 1.55, 45.27], [1.5, 1.55, 45.26], [0.1, 0.55, 43.59], [3.67, 4.75, 43.37], [0.87, 4.75, 43.38], [2.27, 2.69, 43.25], [2.27, 5.87, 41.82], [3.67, 1.55, 41.65], [0.87, 1.55, 41.66], [0.1, 3.74, 41.5], [0.1, 0.27, 39.91], [2.27, 2.42, 39.91], [3.03, 4.72, 39.91], [1.5, 4.72, 39.91], [0.1, 3.74, 38.32], [3.67, 1.55, 38.16], [0.87, 1.55, 38.16], [2.27, 5.87, 38.0], [2.27, 2.69, 36.57], [3.67, 4.73, 36.41], [0.87, 4.74, 36.41], [0.1, 0.55, 36.25], [0.1, 3.46, 34.66], [2.27, 5.61, 34.66], [3.03, 1.53, 34.66], [1.5, 1.54, 34.66], [0.1, 0.55, 33.08], [3.67, 4.73, 32.92], [0.87, 4.74, 32.92], [2.27, 2.69, 32.75], [2.28, 5.88, 31.35], [3.67, 1.52, 31.13], [0.87, 1.53, 31.12], [0.1, 3.7, 31.03], [0.11, 0.18, 29.41], [2.24, 2.46, 29.22], [3.03, 4.68, 29.53], [1.51, 4.7, 29.55], [0.02, 3.55, 27.78], [3.7, 1.26, 27.52], [0.86, 1.37, 27.48], [2.27, 5.82, 27.67]], "relaxed_positions_A": [[2.77, 4.19, 6.79], [3.74, 1.01, 6.79], [4.0, 5.56, 8.06], [2.51, 2.38, 8.06], [0.45, 3.32, 8.02], [1.73, 0.13, 8.02], [3.79, 1.05, 9.38], [2.72, 4.24, 9.38], [0.52, 5.33, 10.21], [1.65, 2.14, 10.21], [0.27, 0.84, 11.5], [1.89, 4.02, 11.5], [3.97, 3.05, 11.51], [2.54, 6.23, 11.51], [1.66, 2.13, 12.79], [0.51, 5.31, 12.79], [2.68, 4.24, 13.65], [3.83, 1.06, 13.65], [4.07, 5.54, 14.93], [2.44, 2.35, 14.93], [0.37, 3.32, 14.93], [1.8, 0.13, 14.93], [3.83, 1.06, 16.21], [2.68, 4.24, 16.21], [0.51, 5.31, 17.07], [1.66, 2.13, 17.07], [0.27, 0.83, 18.35], [1.9, 4.02, 18.35], [3.97, 3.05, 18.35], [2.54, 6.24, 18.35], [1.66, 2.13, 19.63], [0.51, 5.31, 19.63], [2.68, 4.24, 20.49], [3.83, 1.06, 20.49], [4.05, 5.56, 21.76], [2.43, 2.33, 21.78], [0.37, 3.33, 21.81], [1.79, 0.13, 21.76], [3.81, 1.09, 23.04], [2.64, 4.23, 23.0], [0.41, 5.37, 23.88], [1.69, 2.05, 24.08], [0.11, 0.83, 25.39], [1.77, 4.05, 25.04], [4.01, 3.06, 25.2], [2.4, 6.22, 25.33], [2.26, 3.68, 27.04], [0.32, 5.24, 26.43], [2.27, 3.07, 46.97], [3.68, 4.72, 46.74], [0.85, 4.72, 46.75], [0.1, 0.41, 46.77], [0.1, 3.46, 45.07], [2.27, 5.63, 45.15], [3.03, 1.57, 45.27], [1.5, 1.57, 45.26], [0.1, 0.57, 43.58], [3.67, 4.77, 43.37], [0.87, 4.77, 43.37], [2.27, 2.72, 43.25], [2.27, 5.9, 41.81], [3.67, 1.57, 41.65], [0.87, 1.57, 41.65], [0.1, 3.76, 41.49], [0.1, 0.29, 39.91], [2.27, 2.44, 39.91], [3.03, 4.74, 39.9], [1.51, 4.74, 39.91], [0.1, 3.76, 38.32], [3.67, 1.57, 38.16], [0.87, 1.57, 38.16], [2.27, 5.89, 38.0], [2.27, 2.71, 36.57], [3.67, 4.76, 36.41], [0.87, 4.76, 36.41], [0.1, 0.57, 36.25], [0.1, 3.48, 34.66], [2.27, 5.63, 34.66], [3.03, 1.55, 34.66], [1.51, 1.56, 34.66], [0.1, 0.57, 33.07], [3.67, 4.76, 32.91], [0.87, 4.76, 32.92], [2.27, 2.71, 32.75], [2.27, 5.89, 31.35], [3.67, 1.54, 31.1], [0.87, 1.54, 31.1], [0.1, 3.72, 31.03], [0.11, 0.17, 29.42], [2.25, 2.46, 29.25], [3.03, 4.69, 29.52], [1.51, 4.7, 29.53], [0.03, 3.56, 27.81], [3.72, 1.26, 27.49], [0.87, 1.38, 27.44], [2.27, 5.82, 27.67]], "largest_force_eV_per_A": 0.015}, "notes_on_the_results": {"warnings": ["The joined cell has rearranged, moving an atom of F in YF₃ by 1.8 Å, and another search could end elsewhere.", "The crystals have begun to react or mix, and the values include that. These atoms have lost at least half of their shortest bonds to their own crystal, and are bonded to the other: 1 F of YF₃ (from Y to Na)."]}, "run_times": ["structure search with the learned potential PET-MAD and D3 (96 atoms): 233 s on 16 vCPUs (Intel Xeon).", "r²SCAN+rVV10 potentials and edges of a bulk crystal in our DFT code, 2 runs (12 to 16 atoms): 5 to 7 s each on 16 vCPUs (AMD EPYC).", "HSE06 band edges of a bulk crystal in our DFT code, 2 runs (12 to 16 atoms): 8 to 9 s each on 16 vCPUs (AMD EPYC, Intel Xeon).", "r²SCAN+rVV10 relaxation of a slab in our DFT code, 3 runs (48 to 96 atoms): 49 to 1,892 s each on 16 vCPUs (Intel Xeon).", "r²SCAN+rVV10 single point of a slab in our DFT code, 3 runs (48 to 96 atoms): 38 to 150 s each on 16 vCPUs (Intel Xeon)."]}